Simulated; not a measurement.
{"series": "Adsorption of the hydrides of C, N, O and F on fluorinated wurtzite ZnO(0001), with 5.6 bridging F per nm²", "what_changes": "the element", "about": "These values are gathered from the members' own records, and the series may have further members that aren't given here. A pair of members is compared in the methods that have both. The methods disagree on it if two put it in opposite orders, each by more than any stated margin, and it's otherwise too close to tell if one is within that margin. Signs are counted likewise. A percentage is null where the mean size is within the margin. Agreement between methods doesn't show that they're right.", "quantities": [{"quantity": "adsorption energy, in eV", "methods_and_checks": ["Plane-wave PAW DFT, with one adsorbate in a periodic slab's cell. A learned potential proposed the poses, r²SCAN+rVV10 relaxed the best, and the other functionals took its lowest structure, which they relaxed again on metals and left as it was elsewhere, so another form may be lower in them. Each value is for the lowest structure found in which the adsorbate stays whole, counted from the clean slab and the free adsorbate, and is negative for binding. A member that reacted in every start, or in effect in its lowest structure, is missing. Reactions weren't searched for and no barrier was calculated, so a member with no remark on a lower product may be only metastable too. Members can also differ in their cell, as each one's coverage shows, and unlike surfaces in their slab's thickness and in how fully they're ended."], "members": [{"member": "CH4", "note": "0.9 per nm²; no bond to the surface; its class is unchecked against measurements", "r²SCAN+rVV10": -0.35, "rev-vdW-DF2": -0.23, "RPBE-D3": -0.37, "HSE06-D3": -0.3, "ωB97M-V": -0.33}, {"member": "NH3", "note": "0.9 per nm²; N bonded to the surface's Zn at 2.07 Å, hydrogen-bonded, with 3 Zn–F bonds of the slab opened; its class is unchecked against measurements", "r²SCAN+rVV10": -1.39, "rev-vdW-DF2": -1.27, "RPBE-D3": -1.29, "HSE06-D3": -1.34, "ωB97M-V": -1.31}, {"member": "H2O", "note": "0.9 per nm²; O bonded to the surface's Zn at 2.03 Å, hydrogen-bonded, with 2 Zn–F bonds of the slab opened; its class is unchecked against measurements", "r²SCAN+rVV10": -1.15, "rev-vdW-DF2": -1.0, "RPBE-D3": -0.95, "HSE06-D3": -1.08, "ωB97M-V": -1.06}, {"member": "HF", "note": "0.9 per nm²; F bonded to the surface's Zn at 2.03 Å, hydrogen-bonded, with 1 Zn–F bond of the slab opened; its class is unchecked against measurements", "r²SCAN+rVV10": -1.01, "rev-vdW-DF2": -0.88, "RPBE-D3": -0.83, "HSE06-D3": -0.93, "ωB97M-V": -0.9}], "agreement": {"margin": 0.05, "all methods": {"on_each_member's_sign": {"agree": 4, "disagree": 0}, "on_each_pair's_order": {"agree": 6, "disagree": 0}}, "rev-vdW-DF2 against r²SCAN+rVV10": {"on_each_member's_sign": {"agree": 4, "disagree": 0}, "on_each_pair's_order": {"agree": 6, "disagree": 0}, "mean_difference": 0.13, "mean_absolute_difference_as_percent_of_the_mean_size": 13.3, "mean_absolute_difference_in_changes_between_members_as_percent_of_their_mean_size": 3.1}, "RPBE-D3 against r²SCAN+rVV10": {"on_each_member's_sign": {"agree": 4, "disagree": 0}, "on_each_pair's_order": {"agree": 6, "disagree": 0}, "mean_difference": 0.115, "mean_absolute_difference_as_percent_of_the_mean_size": 12.8, "mean_absolute_difference_in_changes_between_members_as_percent_of_their_mean_size": 22.7}, "HSE06-D3 against r²SCAN+rVV10": {"on_each_member's_sign": {"agree": 4, "disagree": 0}, "on_each_pair's_order": {"agree": 6, "disagree": 0}, "mean_difference": 0.0625, "mean_absolute_difference_as_percent_of_the_mean_size": 6.4, "mean_absolute_difference_in_changes_between_members_as_percent_of_their_mean_size": 3.4}, "ωB97M-V against r²SCAN+rVV10": {"on_each_member's_sign": {"agree": 4, "disagree": 0}, "on_each_pair's_order": {"agree": 6, "disagree": 0}, "mean_difference": 0.075, "mean_absolute_difference_as_percent_of_the_mean_size": 7.7, "mean_absolute_difference_in_changes_between_members_as_percent_of_their_mean_size": 8.6}}}]}